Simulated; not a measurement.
{"property": "nucleation of a metal on a surface: a small cluster, flat against heaped", "metal": "Fe", "atoms": 3, "substrate": "bare GaAs(110)", "series": ["Fe clusters on bare GaAs(110), by the number of atoms", "Clusters of 3 atoms on bare GaAs(110), by the metal", "Clusters of 3 Fe atoms, by the substrate"], "slab": "The slab was cut from the bulk crystal, with 5 atomic layers and a bare, relaxed back. The lowest 2 are held. Its cell has 60 atoms.", "method": "Plane-wave PAW DFT, with a dipole correction, a 2×2 k-mesh shifted off Γ and 0.03 eV of Gaussian smearing, from which the energies are extrapolated to none. r²SCAN+rVV10 (cutoff 510 eV) chose the structures. PBEsol (420 eV) and rev-vdW-DF2 (420 eV) relaxed those again wherever they give a value, with no wider search. All are on r²SCAN+rVV10's lattice. In the DFT code each final energy had a search for lower electronic states with collinear spins, which doesn't try every magnetic order. There is no spin–orbit, zero-point or thermal term, and no vibrations were calculated. The free atom is in each method's lowest state, which needn't be the real atom's.", "search": "The learned potentials PET-MAD-S v1.6.0 and PET-OMat-S v1.0.0 (with D3) and a third one relaxed 454 random, grown and altered starts, some of them as deep as the lone adatom, and any that split or came within 4.3 Å of its periodic image was dropped. r²SCAN+rVV10 at 450 eV on a 1×1 k-mesh shifted off Γ began to relax 30 of their low structures, and went on with 16, of which 8 had the full settings. A potential also chose some of the relaxations' steps, but every structure here ends on DFT's own forces (at most 0.06 eV/Å, or 0.08 in the other relaxed methods).", "definitions": "A cluster is heaped if an atom sits on top of others, or stands over 1.2 Å above one and clearly further from the slab, so an upright one counts. Any other is called flat, and can be tilted, puckered or even three-dimensional. Either may be a saddle. One under which a bond of the slab has parted counts apart, as reacted. Reactions, alloying and defects weren't searched for. But for their difference, the energies are of the lower of flat and heaped, and a positive binding is a gain.", "known_errors": "This method missed our own marks against measurements. In r²SCAN+rVV10, dimers' binding on metals had a median error of 47% (0.09 eV; always guessing the measured median gives 34%), too strong in 6 of 14, with the right sign in 10 of 11 changes over 0.1 eV. Lone atoms' binding, nearly all on metals, had a median error of 26% (0.53 eV; always guessing the measured median gives 15%), too strong in 21 of 26, with the right sign in 48 of 62 changes over 0.1 eV. Whether the flat cluster of six is the lower gave the observed wetting in 50 of 59 pairs, and wrongly said 'wets' in 9 and 'does not wet' in 0, while guessing that metals alone are wetted gets 50. No nitride, silica or passivated face was among these. A search of twice the effort from another seed, on 25 random pairs of this sort, ended over 0.1 eV lower for 8 of 129 structures and as much higher for 1 (by at most 1.2 eV, or 11% of that one's binding against free atoms). It found 6 forms that the first hadn't, and missed 3. With a denser mesh (and a metal one layer thicker) or a wider sheet, the binding per atom of 12 clusters of four against free atoms moved by at most 0.09 eV (2%). Heaped less flat moved by at most 0.11 eV (10% of its mean size), but for one case whose new search missed the lowest heap, by 2.0 eV.", "doubts": ["Some of these results are doubtful; see the notes after them."], "energies_eV": {"heaped less flat, for the whole cluster (positive if flat is lower)": {"r²SCAN+rVV10": -0.45, "PBEsol": 1.17, "rev-vdW-DF2": -0.32}, "binding per atom, against lone adatoms": {"r²SCAN+rVV10": 0.41}, "binding of the last atom, against a lone adatom": {"r²SCAN+rVV10": 0.82}, "energy per atom over the bulk metal": {"r²SCAN+rVV10": 1.68, "PBEsol": 1.34, "rev-vdW-DF2": 1.67}, "binding per atom, against free atoms": {"r²SCAN+rVV10": 3.2, "PBEsol": 4.32, "rev-vdW-DF2": 3.36}}, "agreement_on_the_sign": {"heaped less flat, for the whole cluster (positive if flat is lower)": "the methods disagree"}, "changes_of_form": ["The methods' values for the flat cluster are of unlike magnetic states, whose atoms' moments sum to 9.1 μB in r²SCAN+rVV10, 0.1 μB in PBEsol and 8.2 μB in rev-vdW-DF2."], "reacted_over_the_lowest_intact_in_r²SCAN+rVV10_eV": -0.88, "structures_in_r²SCAN+rVV10": {"surface_cell_ang": [[11.98, 0.0], [0.0, 11.3]], "flat": {"shape": "planar", "raised_atoms": 0, "distances_between_neighbours_ang": [2.38, 2.41], "each_atom's_nearest_in_the_slab_ang": ["As 2.44, Ga 2.47, As 2.49, As 2.56", "Ga 2.56, Ga 2.59, As 2.62, As 2.64", "Ga 2.45, As 2.46, As 2.47, As 2.48"], "heights_over_the_clean_slab's_highest_atom_but_H_ang": [-0.12, 0.49, -0.14], "largest_move_of_a_slab_atom_but_H_ang": 1.31, "bader_charge_e": 1.32, "atoms'_Hirshfeld_moments_muB": [2.9, 3.1, 3.1], "moment_of_the_cell_muB": 10.0, "highest_filled_and_lowest_empty_level_on_the_mesh_from_the_vacuum_eV": [-4.8, -4.26], "binding_within_the_cluster_lifted_off_and_frozen_eV": 3.17, "binding_of_that_frozen_cluster_to_the_slab_eV": 5.98, "distance_to_its_periodic_image_ang": 8.0, "atoms_from_its_middle_ang": ["Fe -1.99 -0.34 -0.20", "Fe 0.01 0.79 0.41", "Fe 1.98 -0.45 -0.22"], "nearest_slab_atoms_ang": ["As -0.05 -1.82 -0.05", "Ga 2.16 2.00 -0.23", "As 3.96 -1.92 -0.05", "Ga -2.07 2.13 -0.37", "As 2.05 0.59 -2.46", "As -2.03 0.61 -2.49", "As -4.01 -1.92 -0.10", "As 0.05 3.38 0.01", "Ga -2.04 -3.17 -0.75", "Ga 4.00 -0.89 -2.33", "Ga 0.00 -0.82 -2.43", "Ga -4.02 -0.79 -2.40"]}, "heaped": {"shape": "planar", "raised_atoms": 1, "distances_between_neighbours_ang": [2.28, 2.38, 2.43], "each_atom's_nearest_in_the_slab_ang": ["As 2.43, Ga 2.49, Ga 2.52, As 2.52, As 2.59, Ga 2.71", "Ga 2.42, As 2.52", "As 2.48, Ga 2.57"], "heights_over_the_clean_slab's_highest_atom_but_H_ang": [-0.87, 0.05, 0.87], "largest_move_of_a_slab_atom_but_H_ang": 1.01, "bader_charge_e": 1.07, "atoms'_Hirshfeld_moments_muB": [2.9, 3.0, 3.2], "moment_of_the_cell_muB": 10.0, "highest_filled_and_lowest_empty_level_on_the_mesh_from_the_vacuum_eV": [-4.55, -3.85], "binding_within_the_cluster_lifted_off_and_frozen_eV": 4.22, "binding_of_that_frozen_cluster_to_the_slab_eV": 5.39, "distance_to_its_periodic_image_ang": 9.8, "atoms_from_its_middle_ang": ["Fe -0.37 0.96 -0.89", "Fe 1.30 -0.56 0.04", "Fe -0.93 -0.40 0.85"], "nearest_slab_atoms_ang": ["Ga 1.73 1.82 0.21", "As -0.44 3.20 0.03", "As -0.55 -2.66 -0.10", "Ga -2.56 1.48 0.19", "As 1.49 0.14 -2.38", "As -2.47 0.26 -2.23", "Ga -0.56 -1.34 -2.32", "As 3.40 -2.42 -0.01", "Ga 3.50 -1.26 -2.24", "Ga 1.54 -3.77 -0.70"]}, "reacted": {"shape": "planar", "distances_between_neighbours_ang": [2.37, 2.43, 2.54], "each_atom's_nearest_in_the_slab_ang": ["As 2.37, Ga 2.42, Ga 2.61, As 2.70", "As 2.38, As 2.46, As 2.70, Ga 2.72", "As 2.31, Ga 2.35, Ga 2.38, Ga 2.40"], "heights_over_the_clean_slab's_highest_atom_but_H_ang": [-0.41, 0.06, 0.11], "slab_bonds_parted": {"As–Ga": 3}, "largest_move_of_a_slab_atom_but_H_ang": 2.63, "bader_charge_e": 0.92, "atoms'_Hirshfeld_moments_muB": [2.7, 3.0, 2.2], "moment_of_the_cell_muB": 8.0, "highest_filled_and_lowest_empty_level_on_the_mesh_from_the_vacuum_eV": [-5.18, -4.47], "distance_to_its_periodic_image_ang": 8.8, "atoms_from_its_middle_ang": ["Fe -0.62 1.28 -0.33", "Fe 1.35 -0.07 0.14", "Fe -0.73 -1.21 0.19"], "nearest_slab_atoms_ang": ["As -0.28 0.36 1.83", "Ga 0.97 -2.71 -0.42", "Ga -0.81 -0.62 -2.11", "Ga -2.54 -2.61 -0.55", "Ga 1.36 2.68 -0.42", "As 3.25 -1.61 0.02", "As 1.19 1.02 -2.32", "As -0.76 3.98 0.08", "Ga -2.83 2.91 -0.58", "As -2.72 1.09 -2.20", "Ga 3.24 -0.36 -2.13"]}}, "lone_adatom": {"binding_against_the_free_atom_eV": {"r²SCAN+rVV10": 2.8}, "in_r²SCAN+rVV10": {"each_atom's_nearest_in_the_slab_ang": ["Ga 2.48, Ga 2.48, Ga 2.56, As 2.64, As 2.75, As 2.76"], "heights_over_the_clean_slab's_highest_atom_but_H_ang": [-0.44], "largest_move_of_a_slab_atom_but_H_ang": 0.39, "bader_charge_e": 0.47, "atoms'_Hirshfeld_moments_muB": [2.7], "moment_of_the_cell_muB": 2.0, "highest_filled_and_lowest_empty_level_on_the_mesh_from_the_vacuum_eV": [-4.77, -3.82]}}, "free_atom's_unpaired_electrons": {"r²SCAN+rVV10": 4.0, "PBEsol": 4.0, "rev-vdW-DF2": 4.0, "HSE06+D3(BJ)": 4.0}, "bulk_metal_cohesive_energy_eV": {"r²SCAN+rVV10": 4.88, "PBEsol": 5.66, "rev-vdW-DF2": 5.03}, "clean_slab_in_r²SCAN+rVV10": {"band_edges_from_the_vacuum_on_a_2x2_mesh_through_Gamma_eV": [-5.17, -4.16]}, "other_runs": "Those of the lone adatom, the clean slab and the other references are in this pair's record of two atoms, and each smaller cluster's in its own.", "notes_on_the_results": {"doubts": ["An atom of the flat cluster of 2 lies 1.9 Å below the slab's highest atom but H, and so in the surface or a hollow of it.", "An atom of the heaped cluster of 2 lies 1.8 Å below the slab's highest atom but H, and so in the surface or a hollow of it.", "An atom of the heaped cluster lies 0.9 Å below the slab's highest atom but H, and so in the surface or a hollow of it.", "With 2 and 3 Fe a reacted structure lies lower in r²SCAN+rVV10, so the intact ones that the energies use are only metastable.", "The program questioned the state or energy of the heaped cluster of 2 in HSE06+D3(BJ) (dispersion_reference_change)."]}, "run_times": ["relaxations with a learned potential, and not DFT, 4 runs (63 atoms): 1 to 12 s each on one shared H100.", "search for a cluster's structures on the learned potential PET-MAD-S v1.6.0 (63 atoms): 704 s on 8 vCPUs (AMD EPYC).", "search for a cluster's structures on the learned potential PET-OMat-S v1.0.0 (63 atoms): 430 s on 8 vCPUs (AMD EPYC).", "r²SCAN+rVV10 points of a first look at a cluster, in the DFT code, 9 runs (63 atoms): 12 to 24 s each on one H100.", "r²SCAN+rVV10 points of a first look at a cluster (first steps chosen on PET-MAD-S v1.6.0, corrected to them), in the DFT code, 10 runs (63 atoms): 19 to 32 s each on one H100.", "r²SCAN+rVV10 points of a first look at a cluster (first steps chosen on PET-OMat-S v1.0.0, corrected to them), in the DFT code, 11 runs (63 atoms): 18 to 32 s each on one H100.", "r²SCAN+rVV10 points that relax a cluster (first steps chosen on PET-OMat-S v1.0.0, corrected to them), in the DFT code, 5 runs (63 atoms): 15 to 44 s each on one H100.", "r²SCAN+rVV10 points that relax a cluster (first steps chosen on PET-MAD-S v1.6.0, corrected to them), in the DFT code, 5 runs (63 atoms): 33 to 62 s each on one H100.", "r²SCAN+rVV10 points that relax a cluster, in the DFT code, 6 runs (63 atoms): 10 to 27 s each on one H100.", "r²SCAN+rVV10 points that relax a cluster, with the search for lower states (first steps chosen on PET-OMat-S v1.0.0, corrected to them), in the DFT code, 3 runs (63 atoms): 40 to 50 s each on one H100.", "r²SCAN+rVV10 points that relax a cluster, with the search for lower states, in the DFT code, 7 runs (63 atoms): 33 to 83 s each on one H100.", "search for a cluster's structures at the lone adatom's depth, on the learned potential PET-MAD-S v1.6.0, 2 runs (63 atoms): 93 to 98 s each on 16 vCPUs (AMD EPYC).", "search for a cluster's structures at the lone adatom's depth, on the learned potential PET-OMat-S v1.0.0, 2 runs (63 atoms): 62 to 77 s each on 16 vCPUs (AMD EPYC).", "PBEsol points that relax a cluster, with the search for lower states, in the DFT code, 4 runs (63 atoms): 34 to 60 s each on one H100.", "rev-vdW-DF2 points that relax a cluster, with the search for lower states, in the DFT code, 2 runs (63 atoms): 30 to 76 s each on one H100.", "r²SCAN+rVV10 single points of a cluster lifted off its slab, with the search for lower states, in the DFT code, 2 runs (3 atoms): 19 to 34 s each on one H100."]}